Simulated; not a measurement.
{"property": "nucleation of a metal on a surface: a small cluster, flat against heaped", "metal": "Mo", "atoms": 3, "substrate": "bare TaC(100)", "series": ["Mo clusters on bare TaC(100), by the number of atoms", "Clusters of 3 atoms on bare TaC(100), by the metal", "Clusters of 3 Mo atoms, by the substrate"], "slab": "The slab was cut from the bulk crystal, with 4 atomic layers. The lowest 2 are held at the bulk's places. Its cell has 104 atoms. ", "method": "Plane-wave PAW DFT, with a dipole correction, a 3×3 k-mesh and 0.15 eV of Gaussian smearing, from which the energies are extrapolated to none. r²SCAN+rVV10 (cutoff 450 eV) chose the structures. RPBE (420 eV) and PBEsol (420 eV) relaxed those again wherever they give a value, with no wider search. All are on r²SCAN+rVV10's lattice. In the DFT code each final energy had a search for lower electronic states with collinear spins, which doesn't try every magnetic order. There is no spin–orbit, zero-point or thermal term, and no vibrations were calculated. The free atom is in each method's lowest state, which needn't be the real atom's.", "search": "The learned potentials PET-MAD-S v1.6.0 and PET-OMat-S v1.0.0 (with D3) and a third one relaxed 370 random, grown and altered starts, and any that split or came within 4.3 Å of its periodic image was dropped. r²SCAN+rVV10 at 450 eV on a 2×2 k-mesh shifted off Γ began to relax 10 of their low structures, and went on with 3, of which 1 had the full settings. A potential also chose some of the relaxations' steps, but every structure here ends on DFT's own forces (at most 0.06 eV/Å, or 0.08 in the other relaxed methods).", "definitions": "A cluster is heaped if an atom sits on top of others, or stands over 1.2 Å above one and clearly further from the slab, so an upright one counts. Any other is called flat, and can be tilted, puckered or even three-dimensional. Either may be a saddle. One under which a bond of the slab has parted counts apart, as reacted. Reactions, alloying and defects weren't searched for. But for their difference, the energies are of the lower of flat and heaped, and a positive binding is a gain.", "known_errors": "This method missed our own marks against measurements. In r²SCAN+rVV10, dimers' binding on metals had a median error of 47% (0.09 eV; always guessing the measured median gives 34%), too strong in 6 of 14, with the right sign in 10 of 11 changes over 0.1 eV. Lone atoms' binding, nearly all on metals, had a median error of 26% (0.53 eV; always guessing the measured median gives 15%), too strong in 21 of 26, with the right sign in 48 of 62 changes over 0.1 eV. Whether the flat cluster of six is the lower gave the observed wetting in 50 of 59 pairs, and wrongly said 'wets' in 9 and 'does not wet' in 0, while guessing that metals alone are wetted gets 50. No nitride, silica or passivated face was among these. A search of twice the effort from another seed, on 25 random pairs of this sort, ended over 0.1 eV lower for 8 of 129 structures and as much higher for 1 (by at most 1.2 eV, or 11% of that one's binding against free atoms). It found 6 forms that the first hadn't, and missed 3. With a denser mesh (and a metal one layer thicker) or a wider sheet, the binding per atom of 12 clusters of four against free atoms moved by at most 0.09 eV (2%). Heaped less flat moved by at most 0.11 eV (10% of its mean size), but for one case whose new search missed the lowest heap, by 2.0 eV.", "energies_eV": {"binding per atom, against lone adatoms": {"r²SCAN+rVV10": 1.16, "RPBE": 1.19, "PBEsol": 1.38}, "binding of the last atom, against a lone adatom": {"r²SCAN+rVV10": 1.68, "RPBE": 1.61, "PBEsol": 1.85}, "energy per atom over the bulk metal": {"r²SCAN+rVV10": 1.83, "RPBE": 1.66, "PBEsol": 1.75}, "binding per atom, against free atoms": {"r²SCAN+rVV10": 4.16, "RPBE": 3.99, "PBEsol": 5.37}}, "agreement_on_the_sign": {"binding per atom, against lone adatoms": "all 3 methods agree"}, "forms_not_found": {"heaped": "Of the heaped structures that r²SCAN+rVV10 followed, 1 became flat."}, "structures_in_r²SCAN+rVV10": {"surface_cell_ang": [[11.35, 0.0], [0.0, 11.35]], "flat": {"shape": "planar", "raised_atoms": 0, "distances_between_neighbours_ang": [2.37, 2.37, 3.35], "each_atom's_nearest_in_the_slab_ang": ["C 2.02", "C 2.02", "C 1.98"], "heights_over_the_clean_slab's_highest_atom_but_H_ang": [1.91, 1.92, 1.83], "largest_move_of_a_slab_atom_but_H_ang": 0.17, "bader_charge_e": 0.4, "atoms'_Hirshfeld_moments_muB": [0.0, 0.0, 0.0], "moment_of_the_cell_muB": 0.0, "work_function_eV": 3.5, "binding_within_the_cluster_lifted_off_and_frozen_eV": 3.97, "binding_of_that_frozen_cluster_to_the_slab_eV": 8.51, "distance_to_its_periodic_image_ang": 8.1, "atoms_from_its_middle_ang": ["Mo 0.87 -1.54 0.03", "Mo 0.22 1.75 0.03", "Mo -1.10 -0.22 -0.06"], "nearest_slab_atoms_ang": ["C -1.39 -0.27 -2.02", "C 1.24 -2.01 -1.90", "C 0.38 2.34 -1.90", "Ta 0.97 0.19 -1.99", "Ta -1.86 1.99 -1.94", "Ta -0.97 -2.55 -1.95", "Ta -3.62 -0.71 -2.04", "Ta 2.62 2.83 -2.04", "Ta 3.51 -1.58 -2.04"]}}, "lone_adatom": {"binding_against_the_free_atom_eV": {"r²SCAN+rVV10": 3.0, "RPBE": 2.8, "PBEsol": 3.99}, "in_r²SCAN+rVV10": {"each_atom's_nearest_in_the_slab_ang": ["C 1.89"], "heights_over_the_clean_slab's_highest_atom_but_H_ang": [1.77], "largest_move_of_a_slab_atom_but_H_ang": 0.13, "bader_charge_e": 0.08, "atoms'_Hirshfeld_moments_muB": [1.2], "moment_of_the_cell_muB": 0.7, "work_function_eV": 3.29}}, "free_atom's_unpaired_electrons": {"r²SCAN+rVV10": 6.0, "RPBE": 6.0, "PBEsol": 6.0}, "bulk_metal_cohesive_energy_eV": {"r²SCAN+rVV10": 5.99, "RPBE": 5.65, "PBEsol": 7.12}, "clean_slab_in_r²SCAN+rVV10": {"work_function_eV": 3.57}, "other_runs": "Those of the lone adatom, the clean slab and the other references are in this pair's record of two atoms, and each smaller cluster's in its own.", "run_times": ["relaxations with a learned potential, and not DFT, 3 runs (107 atoms): 1 to 14 s each on one shared H100.", "search for a cluster's structures on the learned potential PET-MAD-S v1.6.0 (107 atoms): 645 s on 8 vCPUs (AMD EPYC).", "search for a cluster's structures on the learned potential PET-OMat-S v1.0.0 (107 atoms): 266 s on 8 vCPUs (Intel Xeon).", "r²SCAN+rVV10 points of a first look at a cluster, in the DFT code, 4 runs (107 atoms): 316 to 555 s each on 16 vCPUs (AMD EPYC, Intel Xeon).", "r²SCAN+rVV10 points of a first look at a cluster (first steps chosen on PET-MAD-S v1.6.0, corrected to them), in the DFT code, 4 runs (107 atoms): 303 to 1,182 s each on 16 vCPUs (AMD EPYC, Intel Xeon).", "r²SCAN+rVV10 points of a first look at a cluster (first steps chosen on PET-OMat-S v1.0.0, corrected to them), in the DFT code, 2 runs (107 atoms): 325 to 716 s each on 16 vCPUs (AMD EPYC, Intel Xeon).", "r²SCAN+rVV10 points that relax a cluster (first steps chosen on PET-MAD-S v1.6.0, corrected to them), in the DFT code, 2 runs (107 atoms): 313 to 459 s each on 8 vCPUs (AMD EPYC).", "r²SCAN+rVV10 points that relax a cluster (first steps chosen on PET-MAD-S v1.6.0, corrected to them), in the DFT code (107 atoms): 2,123 s on 16 vCPUs (AMD EPYC).", "r²SCAN+rVV10 points that relax a cluster, with the search for lower states (first steps chosen on PET-MAD-S v1.6.0, corrected to them), in the DFT code (107 atoms): 747 s on 32 vCPUs (AMD EPYC).", "RPBE points that relax a cluster, with the search for lower states (first steps chosen on PET-MAD-S v1.6.0, corrected to them), in the DFT code (107 atoms): 845 s on 32 vCPUs (Intel Xeon).", "PBEsol points that relax a cluster, with the search for lower states (first steps chosen on PET-MAD-S v1.6.0, corrected to them), in the DFT code (107 atoms): 437 s on 32 vCPUs (Intel Xeon).", "r²SCAN+rVV10 single points of a cluster lifted off its slab, with the search for lower states, in the DFT code (3 atoms): 124 s on 8 vCPUs (Intel Xeon)."]}